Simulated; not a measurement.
{"property": "energy of a planar fault in a random alloy", "host": "Cu", "host_structure": "fcc", "alloy": "Cu(1−x)Pd(x) at x = 0.083", "fault": "midpoint of the slip by 1/6[1 1 -2] on (1 1 1)", "series": ["The midpoint of the slip by 1/6[1 1 -2] on (1 1 1) in fcc Cu(1−x)Pd(x)", "The midpoint of the slip by 1/6[1 1 -2] on (1 1 1) in fcc Cu with a guest on a twelfth of the sites of Cu"], "definition": "The energy is the excess over the same cell before it slips, for each unit of area. The midpoint lies at or near the top of the slip's barrier. It's the mean over six planes, each slipped in turn, with no atoms changing places, and so with no segregation. The alloy is taken as random, in the host's structure, and needn't be stable so.", "method": "r²SCAN, with plane waves and PAW, in a leaning periodic cell of 72 atoms with no vacuum, and one fault in its 13 Å. The cell is a special quasirandom one of our own making, with as many guests in each plane, annealed so that their pairs, and the changes in those on slipping, are near a random alloy's. Its volume and atoms were relaxed. After each slip the atoms and the cell's height relaxed again, with each atomic plane's centre held sideways. The plane waves faded out smoothly about a cutoff of 450 eV, with Gaussian smearing of 0.2 eV, and energies are taken to zero width. It was relaxed on 3×3×2 k-points, and its energy is on 6×6×4. The DFT code's search for lower electronic states ran on each final structure, on the coarser mesh, and included magnetic ones. PBEsol and RPBE repeated every slip as single points on r²SCAN's structures, at 360 and 360 eV. The structures were scaled by 0.997 for PBEsol and 1.027 for RPBE, which brings the pure host to that functional's own volume. There is no spin–orbit coupling, and no vibration or temperature. r²SCAN took 3 such cells, from different seeds, and the energy is their mean. The other methods took the first alone, and add r²SCAN's change from that to the mean. The details below are the first's.", "known_errors": "The energy of slip hasn't been checked against measurements. Denser k-meshes moved three metallic alloys' energies by about 2 mJ/m² or less, which is up to a third of a small one. Six pure metals in this short cell were within 3 mJ/m² of their own records, which is 16% for Ag. Dilute cells from different seeds can be alike, and then understate the error. ", "fault_energy_mJ_per_m2": {"r2SCAN": 180, "PBEsol": 187, "RPBE": 151}, "agreement": "The methods agree on the sign. They span 36, or 21% of their mean size.", "by_cell_r2SCAN_mJ_per_m2": [181, 179, 180], "by_slip_mJ_per_m2": {"r2SCAN": [176, 178, 165, 187, 199, 184], "PBEsol": [183, 185, 172, 193, 206, 190], "RPBE": [148, 150, 138, 157, 165, 154]}, "standard_deviation_of_single_slips_r2SCAN_mJ_per_m2": 11.4, "at_the_fault_r2SCAN": {"on_the_coarser_mesh_mJ_per_m2": 181, "expansion_along_the_normal_ang": 0.06, "bonds_across_a_plane": {"Cu–Cu": {"count": 22.7, "mean_ang": 2.54}, "Cu–Pd": {"count": 5.2, "mean_ang": 2.664}, "Pd–Pd": {"count": 0.3, "mean_ang": 2.805}}}, "before_the_slip_r2SCAN": {"a_ang": 3.611, "a_over_the_host's": 1.0099, "bonds_in_the_cell": {"Cu–Cu": {"count": 362.0, "mean_ang": 2.546}, "Cu–Pd": {"count": 68.0, "mean_ang": 2.588}, "Pd–Pd": {"count": 2.0, "mean_ang": 2.682}}, "mean_bader_charges_e": {"Cu": 0.03, "Pd": -0.38}, "cell_ang": [[7.66, -4.422, 0.0], [0.0, 8.845, 0.0], [0.0, 0.0, 12.509]], "atoms_ang": ["Cu 1.263 0.743 1.078", "Cu 2.545 2.945 1.046", "Cu 3.803 0.762 1.073", "Cu 5.090 2.990 1.044", "Pd 6.380 0.747 1.041", "Cu 0.026 7.392 1.045", "Cu 1.299 5.143 1.040", "Cu 2.549 -1.502 1.070", "Cu 3.799 5.138 0.993", "Cu 5.066 -1.474 1.002", "Cu 6.393 -3.698 1.011", "Cu 0.001 2.921 1.059", "Cu 2.549 1.477 3.126", "Cu 3.793 3.648 3.127", "Cu 5.085 1.488 3.164", "Cu 6.396 3.643 3.117", "Cu 0.018 5.913 3.161", "Cu 1.286 -0.742 3.123", "Cu 2.512 5.892 3.131", "Cu 3.821 -0.709 3.121", "Pd 5.079 -2.973 3.086", "Cu 6.396 -0.714 3.151", "Cu 0.034 1.457 3.111", "Cu 1.267 3.689 3.123", "Cu -0.002 -0.058 5.164", "Cu 1.333 2.251 5.170", "Cu 2.584 -0.010 5.160", "Cu 3.829 2.205 5.221", "Cu 5.102 0.022 5.219", "Cu 6.379 2.200 5.219", "Cu 0.036 4.469 5.224", "Cu 1.286 6.645 5.220", "Cu 2.565 4.440 5.208", "Cu 3.807 -2.204 5.234", "Cu 5.092 4.370 5.232", "Pd 6.426 -2.206 5.275", "Pd 1.299 0.727 7.236", "Cu 2.586 2.992 7.290", "Cu 3.872 0.734 7.287", "Cu 5.101 2.929 7.300", "Cu 6.387 0.734 7.294", "Cu -0.020 7.330 7.290", "Cu 1.295 5.181 7.298", "Cu 2.577 -1.505 7.290", "Cu 3.835 5.162 7.298", "Cu 5.103 -1.468 7.339", "Cu 6.341 -3.740 7.326", "Cu 0.036 3.022 7.331", "Cu 2.600 1.521 9.368", "Cu 3.844 3.700 9.378", "Cu 5.104 1.476 9.373", "Cu 6.362 3.648 9.380", "Cu -0.005 5.881 9.372", "Cu 1.257 -0.800 9.366", "Cu 2.554 5.898 9.382", "Cu 3.828 -0.738 9.346", "Cu 5.064 -2.941 9.391", "Cu 6.361 -0.701 9.381", "Pd -0.021 1.492 9.441", "Cu 1.309 3.726 9.384", "Cu -0.038 -0.029 11.503", "Cu 1.281 2.256 11.515", "Pd 2.540 0.000 11.463", "Cu 3.855 2.249 11.471", "Cu 5.113 0.001 11.423", "Cu 6.380 2.226 11.432", "Cu 0.012 4.404 11.433", "Cu 1.254 6.585 11.469", "Cu 2.560 4.419 11.455", "Cu 3.825 -2.240 11.454", "Cu 5.109 4.432 11.452", "Cu 6.351 -2.189 11.511"]}, "run_times": ["r²SCAN relaxation of the perfect crystal, in the DFT code (1 atoms): 12 s on 8 vCPUs (AMD EPYC).", "r²SCAN relaxation and single point of the perfect alloy, in the DFT code, 3 runs (72 atoms): 557 to 669 s each on 16 vCPUs (AMD EPYC).", "r²SCAN relaxation and single point of the alloy, slipped on one plane, in the DFT code, 18 runs (72 atoms): 444 to 738 s each on 16 vCPUs (AMD EPYC).", "PBEsol search for the perfect crystal's volume, in the DFT code (1 atoms): 4 s on 8 vCPUs (AMD EPYC).", "PBEsol single points on r²SCAN's structures, in the DFT code, 7 runs (72 atoms): 191 to 259 s each on 16 vCPUs (AMD EPYC).", "RPBE search for the perfect crystal's volume, in the DFT code (1 atoms): 6 s on 8 vCPUs (AMD EPYC).", "RPBE single points on r²SCAN's structures, in the DFT code, 7 runs (72 atoms): 172 to 193 s each on 16 vCPUs (AMD EPYC)."]}